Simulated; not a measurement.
{"formula": "Cm5Nb2O12", "space_group": "C2/m", "property": "magnetic ground state among collinear orders", "method": {"name": "r²SCAN", "program": "dft", "known_error": "On compounds of Ce, Yb and the actinides in our tests, it told rightly whether a magnet has a net moment or is an antiferromagnet in 29 of 41, and gave moments to 30 of 43 that have no magnetic order."}, "notes": ["The moments are spins alone, and a site's is that within a sphere whose radius is about 0.4 of its atom's shortest bond.", "A label such as Cm1 counts that element's sites, in the structure's order.", "The values with spin–orbit coupling rest on a further run, with no atom moved and the spins started along c. All the others leave it out.", "Nearly all the compounds of Cm from which the hull is built are copies of like elements' compounds, so a missing competing phase is likelier than usual."], "caution": "Some of these results are doubtful; see the notes after them.", "values": {"magnetic_order": "antiferromagnetic", "kind_of_order_is_decided_in_this_method": false, "net_moment_μB_per_formula_unit": 0.0, "site_moments_μB": {"Cm1": [6.39, -6.39], "Cm2": [6.39, -6.39], "Cm3": [6.41, -6.41], "Nb": [0.19, -0.19], "O1": [0.03, -0.03]}, "with_spin_orbit": {"sizes_of_spin_moments_μB": {"Cm": 6.22, "Nb": 0.19}}, "without_it_on_the_same_k_points": {"sizes_of_spin_moments_μB": {"Cm": 6.4, "Nb": 0.19}}, "list_of_orders": [{"order": "spins opposed in none of the Cm2–Cm3 pairs at 3.58 Å, all of the Cm1–Cm2 pairs at 3.68 Å, all of the Cm2–Cm2 pairs at 3.70 Å and none of the Cm2–Cm3 pairs at 4.67 Å", "energy_meV_per_magnetic_atom": -17.2}, {"order": "spins opposed in all of the Cm2–Cm3 pairs at 3.58 Å, all of the Cm1–Cm2 pairs at 3.68 Å, none of the Cm2–Cm2 pairs at 3.70 Å and all of the Cm2–Cm3 pairs at 4.67 Å", "energy_meV_per_magnetic_atom": -17.1}, {"order": "the ground state's order (spins opposed in all of the Cm2–Cm3 pairs at 3.58 Å, all of the Cm1–Cm2 pairs at 3.68 Å, half of the Cm2–Cm2 pairs at 3.70 Å and none of the Cm2–Cm3 pairs at 4.67 Å)", "energy_meV_per_magnetic_atom": -17.1}, {"order": "parallel spins", "energy_meV_per_magnetic_atom": 0}]}, "structure": {"cell": {"a": 12.667, "b": 6.014, "c": 7.61, "beta": 107.48}, "sites": [["Cm", "2a", 0, 0, 0], ["Cm", "4i", 0.3042, 0, 0.139], ["Cm", "4i", 0.3082, 0, 0.6713], ["Nb", "4h", 0, 0.2348, 0.5], ["O", "4i", -0.0003, 0, 0.3093], ["O", "4i", 0.499, 0, 0.6801], ["O", "8j", 0.1549, 0.2509, 0.0762], ["O", "8j", 0.1614, 0.2622, 0.5812]], "relaxed_in": "r²SCAN", "starting_structure": "a guess, made by putting other elements into another crystal's structure, with its cell estimated from like compounds, by learned potentials and a fit to DFT's volumes"}, "ground_state": {"method": "r²SCAN", "program": "dft", "energy_above_hull_meV_per_atom": 1}, "notes_on_the_results": {"notes": ["By their coarse meshes of k-points, the list's energies can be several meV off.", "The magnetic order is undecided, since the lowest states are too close to rank with confidence. One of them has a net moment of 6.0 μB per formula unit, and the values are for another. Spins are opposed in all of the Cm2–Cm3 pairs at 3.57 Å and in all of the Cm1–Cm2 pairs at 3.68 Å. The pairs that O bridges at over 140° are Cm–O–Cm at 4.68 Å (149°), all parallel.", "This is the lowest state found from 31 collinear starts. The list's distances and energies, per Cm, are from rougher runs with fewer k-points, on the structure relaxed from parallel spins. With the two compared states relaxed and with the full k-points, this state lies 18.0 meV per Cm below parallel spins. The order that is lowest in the list has no final run to set against this one, so the pattern of the opposed spins is in doubt. The gap depends on the order: in r²SCAN and on the same k-points, another state, with a net moment of 6.0 μB per formula unit, has a gap that is 0.19 eV narrower. The list leaves out further states, from −16.4 up.", "At its size, the gap in r²SCAN is typically 20 to 40% too narrow, by our tests, and can be under half the real one."]}}